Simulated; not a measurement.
{"formula": "Hg2TaF6", "space_group": "Cmmm", "property": "Bader charges", "method": {"name": "r²SCAN+rVV10, with Bader's analysis of the density", "program": "our DFT code", "known_error": "In our tests on over 100 crystals, our DFT code's and VASP's mean charges of an element differed by 0.01 e in the median, and by about 0.3 e at most, in perchlorates, where our DFT code's match a calculation with all the electrons."}, "notes": ["A Bader charge is not an oxidation state: in a salt it's usually smaller, and in an alloy it also counts how the atoms share the space.", "Our own script averages the atoms' charges, and gives any maximum of the density on a bond between two like atoms of a non-metal or metalloid to those atoms.", "Electrons between the atoms, as in an electride, count as an atom's unless the density has a maximum there.", "The values leave out spin–orbit coupling."], "caution": "The crystal's structure or ground state is in some doubt; see the notes after the results.", "values": {"mean_charges_e": {"Hg": 0.48, "Ta": 3.28, "F": -0.71}, "mean_basin_volumes_Å3": {"Hg": 25.8, "Ta": 8.6, "F": 14.6}}, "structure": {"cell": {"a": 5.319, "b": 9.477, "c": 5.855}, "sites": [["Hg", "4i", 0, 0.2198, 0], ["Ta", "2c", 0.5, 0, 0.5], ["F", "4j", 0, 0.2992, 0.5], ["F", "8o", 0.2505, 0, 0.2659]], "relaxed_in": "r²SCAN+rVV10", "starting_structure": "a guess, made by putting other elements into another crystal's structure, and relaxing or resizing it with learned potentials"}, "ground_state": {"method": "r²SCAN+rVV10", "program": "our DFT code", "energy_above_hull_meV_per_atom": 0, "magnetic_order": "none"}, "notes_on_the_results": {"notes": ["The remaining notes are on the crystal's structure and ground state.", "Learned potentials relaxed some other structures of this formula and put them higher, and DFT didn't calculate them, so one may still be lower."]}, "run_times": {"this_property": ["Our DFT code, r²SCAN+rVV10 single point with Bader charges (9 atoms, 600 k-points): 5 s on 16 vCPUs (AMD EPYC)."]}}